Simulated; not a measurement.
{"formula": "ScPd2Si2", "space_group": "P4/nmm", "property": "Bader charges", "method": {"name": "r²SCAN, with Bader's analysis of the density", "program": "our DFT code", "known_error": "In our tests on over 100 crystals, our DFT code's and VASP's mean charges of an element differed by 0.01 e in the median, and by about 0.3 e at most, in perchlorates, where our DFT code's match a calculation with all the electrons."}, "notes": ["Sites are numbered by element in the order of the structure's list, and are given only where an element's atoms differ by 0.05 e or more.", "A Bader charge is not an oxidation state: in a salt it's usually smaller, and in an alloy it also counts how the atoms share the space.", "Our own script averages the atoms' charges, and gives any maximum of the density on a bond between two like atoms of a non-metal or metalloid to those atoms.", "Electrons between the atoms, as in an electride, count as an atom's unless the density has a maximum there."], "structure": {"origin_choice": 2, "cell": {"a": 3.948, "c": 10.335}, "sites": [["Sc", "2c", 0.25, 0.25, 0.2426], ["Pd", "2a", 0.75, 0.25, 0], ["Pd", "2c", 0.25, 0.25, 0.6351], ["Si", "2b", 0.75, 0.25, 0.5], ["Si", "2c", 0.25, 0.25, 0.8614]], "relaxed_in": "r²SCAN", "starting_structure": "a guess, made by putting other elements into a known structure and scaling its cell"}, "values": {"mean_charges_e": {"Sc": 1.65, "Pd": -1.2, "Si": 0.38}, "charges_of_unlike_sites_e": {"Pd1": -0.84, "Pd2": -1.56, "Si1": 0.54, "Si2": 0.21}, "mean_basin_volumes_Å3": {"Sc": 11.8, "Pd": 20.1, "Si": 14.3}}, "ground_state": {"method": "r²SCAN", "program": "our DFT code", "energy_above_hull_meV_per_atom": 66, "magnetic_order": "none"}, "notes_on_the_results": {"notes": ["The remaining notes are on the crystal's structure and ground state.", "The crystal lies 66 meV per atom above another structure of this formula, one built by analogy with a form of LuPd₂Si₂, in space group I4/mmm."]}, "run_times": {"this_property": ["Our DFT code, r²SCAN single point with Bader charges (10 atoms, 588 k-points): 33 s on 4 vCPUs (Intel Xeon)."]}}